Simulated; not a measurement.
{"material": "P6₃/mmc Cr₂AlC(0001) on Pnma SrV₂O₆(100)", "family": "metals on semiconductors and insulators", "design": {"substrate": "SrV2O6", "film": "Cr2AlC", "fit": 1}, "method": "One abrupt interface between two stoichiometric slabs in vacuum, at 0 K, with the film strained to the substrate. Indices are on the axes of each space group's standard setting. Each crystal was relaxed beforehand in r²SCAN+rVV10 in VASP. The learned potential PET-MAD ranked its faces and endings, and with D3 chose the arrangement, and but for magnetic metals and some other magnets set the film's thinning and inner displacements and each slab's far face, which DFT holds as they are. r²SCAN+rVV10 in our DFT code (PAW, 480 eV, dipole correction) relaxed up to 6 Å on each side of the interface, and the same atoms of each slab alone, for up to three pairs of endings. The values are those of the pair with the highest work of separation less the cost of its two cuts, which is the potential's less what the bare slabs gain in DFT. Band edges are those of the unstrained bulk crystals in HSE06, plus any spin–orbit shift from r²SCAN in VASP, lined up by the atoms' potentials in each slab's middle, and followed to the interface along any field there.", "check_against_measurements": {"summary": "The barriers were compared with published measurements on 249 pairs, whatever face was measured and with a pair's two barriers related by its measured gap, and were 0.45 eV off for electrons and 0.53 for holes (root mean square), with the largest misses on wide gaps. Their differences between two substrates under one metal beat predicting none, though for electrons only narrowly without the gaps of over 5 eV, but those between two metals on one substrate didn't: they were 0.44 eV off against 0.38, though 70% of those measured at 0.2 eV or more had the right sign. The works were compared with those of 62 pairs, mostly from liquid drops on ceramics or glass and then raised by 28% (the median by which the solid metals' calculated surface energies exceed their liquids' measured surface tensions), and were 0.76 J/m² too high on average, most of all on nitrides, SiC and diamond, and their differences were worse than predicting none (1.04 against 0.54 J/m²). The dipole is unchecked. Where two metals' barriers were calculated to differ by 0.65 eV or more, the measured difference was typically a third of that, so a ranking of metals is the calculation's, and may not hold in real contacts. The 25 electron barriers that were calculated at 0.6 eV or less, with 1.5 eV or more for holes, were 0.5 eV too low on average. About a fifth of the library was added after this comparison: most of its magnets, ordered alloys and semimetals, every crystal of over 24 atoms, and those with Pr, Nd or a noble gas. Eleven electron barriers with those metals, seven of them Cr's, were then 0.77 eV off, or 0.43 without Cr on BN, which was 2.2 eV too low. Three more were stopped unfinished.", "properties": {"electron barrier": {"bar": "missed, with an error in a change of substrate of 0.63 eV, against a bar of 0.40 and 1.31 for predicting no change", "least_change_taken_as_resolved": "0.65 eV"}, "hole barrier": {"bar": "missed, with an error in a change of substrate of 0.80 eV, against a bar of 0.40 and 1.71 for predicting no change", "least_change_taken_as_resolved": "0.8 eV"}}, "failed": {"a barrier's change between two metals on one substrate": "an error of 0.44 eV, against a bar of 0.40 and 0.38 for predicting no change", "work of separation": "an error in a change of 1.04 J/m², against a bar of 0.45 and 0.54 for predicting no change"}}, "known_limit": "Against measurements of liquid metals on crystals with a gap, this method's works of separation did worse than predicting no change. They are those of ideal, clean faces, and can be many times the measured ones, above all on diamond, SiC and nitrides.", "warnings": ["Cr₂AlC is taken to have no magnetic order, and so has no spin here, whether or not r²SCAN would give it a moment.", "Only those faces of SrV₂O₆ that have small cells were tried, so it may have one of lower energy.", "Nothing tests how far the two crystals would react in time, or whether this interface could be grown. Other faces, endings or oxygen contents can give very different values."], "caution": "Some of these results are doubtful; see the notes after them.", "substrate": {"formula": "SrV2O6", "space_group": "Pnma", "lattice_lengths_A": [9.663, 3.646, 12.536], "face": "(100)", "cells_in_the_ending": 1, "outer_planes_before_relaxing": "O, VO at 1.8 Å, O at 2.0 Å, SrO at 2.8 Å (the cut goes through a plane of V₂O₃, and leaves it partly filled, with VO)", "on_the_relaxed_bare_face": "each element's outermost atom lies at a depth of 0.0 Å for O, 1.6 Å for V and 2.9 Å for Sr", "hse06_gap_eV": 4.21, "r2scan_rvv10_gap_without_spin_orbit_coupling_eV": 2.97, "spin_orbit_coupling_included": true, "bare_ionisation_energy_eV": 10.02, "bare_electron_affinity_eV": 5.82}, "film": {"formula": "Cr2AlC", "space_group": "P6_3/mmc", "lattice_lengths_A": [2.824, 2.824, 12.603], "face": "(0001)", "cells_in_the_ending": 1, "outer_planes_before_relaxing": "Al, Cr at 2.1 Å", "on_the_relaxed_bare_face": "each element's outermost atom lies at a depth of 0.0 Å for Al, 2.1 Å for Cr and 3.2 Å for C", "note": "The lattice lengths are the unstrained crystal's, and the bare levels the strained film's.", "bare_work_function_eV": 4.45}, "fit": "14 cells of Cr₂AlC(0001) on 2 of SrV₂O₆(100), with [5-4-10] along [010], in 91.4 Å² and 256 atoms; the film is strained by −2.4% and −3.1% in the plane and +1.3% along its normal", "values": {"electron_barrier_eV": 0.5, "hole_barrier_eV": 3.71, "work_of_separation_J_per_m2": 1.09, "shortest_distance_across_A": 1.89, "interface_dipole_eV": -1.87}, "standard_errors": {"electron_barrier_eV": 0.2, "hole_barrier_eV": 0.2, "interface_dipole_eV": 0.2}, "definitions": {"electron_barrier_eV": "The substrate's conduction edge less the Fermi level.", "hole_barrier_eV": "The Fermi level less the substrate's valence edge.", "work_of_separation_J_per_m2": "The energy to part the interface into two relaxed slabs, with the film still strained.", "shortest_distance_across_A": "The shortest distance between an atom of the substrate and one of the film.", "interface_dipole_eV": "How far joining raises the film's levels against the substrate's, from where a common vacuum level puts them.", "standard_errors": "Rough allowances for tied endings, a field in a slab, charge in r²SCAN's bands or a semimetal's gap on the k-mesh. They aren't statistical, and leave out the method's own error."}, "search": ["the learned potential PET-MAD, with D3's dispersion, relaxed 32 placings of 2 pairs of endings, and has a work of separation of 1.13 J/m² for this one", "SrV₂O₆ ends, before relaxing and in one cell of its face, in O, VO at 1.8 Å, O at 2.0 Å, SrO at 2.8 Å (the cut goes through a plane of V₂O₃, and leaves it partly filled, with VO)", "Cr₂AlC ends, before relaxing and in one cell of its face, in Al, Cr at 2.1 Å"], "other_endings": ["in the same DFT with Cr₂AlC ending in Cr, C at 1.1 Å, Cr at 2.1 Å, which ranks 0.08 J/m² behind: electron barrier 0.50 eV, hole barrier 3.70 eV, dipole −1.51 eV and work of separation 1.06 J/m², with a bare work function of 4.81 eV for Cr₂AlC and Cr–O nearest across (its joined cell's furthest atom, of O, moved 0.49 Å; less sure, for charge in r²SCAN's own bands)"], "bonding": "shortest distance across 1.89 Å (Al–O, the film's atom first); contacts within 1.17 times their covalent radii and 0.7 Å of both atoms' shortest: Al–O 6.6 per nm² at 1.89–1.97 Å", "structure": {"cell_A": [[7.292, 0.0, 0.0], [0.0, 12.536, 0.0], [0.0, 0.0, 48.0]], "symbols": "O V O O O Sr O O V V O O O Sr O O O V V O O O Sr O O O V V O O O Sr O O O V V O O O Sr O O O V V O O O Sr O O O V V O O O Sr O O O V V O O Sr O O O V O O V O O O Sr O O V V O O O Sr O O O V V O O O Sr O O O V V O O O Sr O O O V V O O O Sr O O O V V O O O Sr O O O V V O O O Sr O O O V V O O Sr O O O V O Cr C Cr Al Cr C Cr Al Cr C Cr Al Cr C Cr Al Cr C Cr Al Cr C Cr Al Cr C Cr Al Cr C Cr Al Cr C Cr Al Cr C Cr Al Cr C Cr Al Cr C Cr Al Cr C Cr Al Cr C Cr Al Cr C Cr Al Cr C Cr Al Cr C Cr Al Cr C Cr Al Cr C Cr Al Cr C Cr Al Cr C Cr Al Cr C Cr Al Cr C Cr Al Cr C Cr Al Cr C Cr Al Cr C Cr Al Cr C Cr Al Cr C Cr Al", "substrate_atoms": 144, "positions_from_the_learned_potential_A": [[2.73, 7.79, 6.81], [2.73, 8.05, 8.36], [2.73, 9.72, 8.65], [0.91, 7.6, 8.78], [2.73, 0.28, 9.42], [0.91, 11.0, 9.75], [2.73, 7.03, 10.24], [2.74, 2.77, 10.45], [0.91, 7.4, 10.7], [2.73, 1.18, 10.82], [0.92, 8.89, 11.29], [0.91, 0.88, 11.34], [2.73, 11.16, 11.58], [2.73, 4.69, 12.06], [0.91, 6.29, 12.02], [2.73, 1.16, 12.89], [0.91, 3.21, 12.99], [2.73, 10.92, 13.22], [0.91, 1.59, 13.25], [2.74, 9.3, 13.54], [0.91, 11.39, 13.54], [2.73, 5.99, 14.21], [0.91, 7.79, 14.49], [0.91, 1.33, 14.9], [2.73, 11.71, 15.1], [2.73, 3.58, 15.32], [0.91, 11.42, 15.58], [2.73, 5.15, 15.69], [0.91, 9.85, 15.95], [0.91, 5.44, 16.17], [2.73, 7.6, 16.36], [2.73, 1.52, 16.78], [0.91, 12.26, 17.05], [2.73, 5.15, 17.74], [0.91, 3.06, 17.78], [2.73, 7.85, 18.02], [0.91, 4.69, 18.08], [2.73, 9.47, 18.31], [0.91, 7.38, 18.36], [2.73, 0.28, 19.05], [0.91, 11.02, 19.32], [0.91, 4.94, 19.73], [2.73, 7.09, 19.93], [2.73, 2.69, 20.15], [0.91, 7.38, 20.41], [2.73, 1.11, 20.52], [0.91, 8.96, 20.78], [0.91, 0.83, 21.0], [2.73, 11.21, 21.2], [2.73, 4.75, 21.61], [0.91, 6.55, 21.88], [2.73, 1.12, 22.57], [0.91, 3.22, 22.58], [2.73, 10.99, 22.84], [0.91, 1.61, 22.88], [2.72, 9.36, 23.12], [0.91, 11.41, 23.24], [2.74, 6.22, 24.09], [0.91, 7.89, 23.94], [0.91, 1.37, 24.53], [2.74, 11.66, 24.82], [2.75, 3.68, 24.93], [0.91, 11.33, 25.31], [2.73, 5.2, 25.45], [0.92, 9.74, 25.67], [0.91, 5.59, 25.85], [2.75, 1.43, 26.21], [0.91, 12.25, 26.71], [2.7, 5.02, 27.54], [0.9, 2.9, 27.22], [0.89, 4.53, 27.44], [0.66, 4.53, 29.38], [6.38, 7.79, 6.81], [6.38, 8.05, 8.36], [6.38, 9.72, 8.65], [4.55, 7.6, 8.78], [6.38, 0.28, 9.42], [4.56, 11.0, 9.75], [6.38, 7.03, 10.24], [6.38, 2.77, 10.45], [4.56, 7.4, 10.7], [6.38, 1.18, 10.82], [4.56, 8.89, 11.29], [4.56, 0.88, 11.34], [6.38, 11.16, 11.58], [6.38, 4.69, 12.06], [4.56, 6.29, 12.02], [6.38, 1.16, 12.89], [4.56, 3.21, 12.99], [6.38, 10.92, 13.22], [4.56, 1.59, 13.25], [6.38, 9.3, 13.54], [4.56, 11.39, 13.54], [6.38, 5.99, 14.21], [4.56, 7.79, 14.49], [4.56, 1.33, 14.9], [6.38, 11.71, 15.1], [6.38, 3.58, 15.32], [4.56, 11.42, 15.58], [6.38, 5.15, 15.69], [4.56, 9.85, 15.95], [4.56, 5.44, 16.17], [6.38, 7.6, 16.36], [6.38, 1.52, 16.78], [4.56, 12.26, 17.05], [6.38, 5.15, 17.74], [4.56, 3.06, 17.78], [6.38, 7.85, 18.02], [4.56, 4.69, 18.08], [6.38, 9.47, 18.31], [4.56, 7.38, 18.36], [6.38, 0.28, 19.05], [4.56, 11.02, 19.32], [4.56, 4.94, 19.73], [6.38, 7.09, 19.93], [6.38, 2.69, 20.15], [4.56, 7.38, 20.41], [6.38, 1.11, 20.52], [4.56, 8.96, 20.78], [4.56, 0.83, 21.0], [6.38, 11.21, 21.2], [6.38, 4.75, 21.61], [4.56, 6.55, 21.88], [6.38, 1.12, 22.57], [4.56, 3.23, 22.58], [6.38, 10.99, 22.84], [4.56, 1.61, 22.87], [6.39, 9.36, 23.12], [4.56, 11.39, 23.25], [6.36, 6.25, 24.09], [4.55, 7.92, 23.92], [4.57, 1.37, 24.52], [6.38, 11.66, 24.82], [6.35, 3.67, 24.89], [4.56, 11.32, 25.31], [6.36, 5.19, 25.42], [4.56, 9.73, 25.69], [4.53, 5.63, 25.89], [6.38, 1.41, 26.25], [4.56, 12.24, 26.71], [6.38, 5.09, 27.41], [4.58, 2.99, 27.31], [4.55, 4.61, 27.49], [4.75, 4.99, 29.45], [6.89, 3.26, 41.19], [5.32, 3.55, 40.13], [5.85, 2.06, 39.0], [6.89, 3.26, 36.89], [5.85, 2.07, 34.78], [5.33, 3.55, 33.67], [6.88, 3.26, 32.51], [5.85, 1.96, 30.47], [1.68, 1.47, 41.19], [0.12, 1.76, 40.13], [0.64, 0.27, 39.0], [1.68, 1.47, 36.89], [0.64, 0.28, 34.79], [0.11, 1.77, 33.66], [1.68, 1.46, 32.59], [0.63, 0.27, 30.4], [4.28, 2.36, 41.19], [2.72, 2.66, 40.13], [3.24, 1.16, 39.0], [4.29, 2.36, 36.89], [3.24, 1.18, 34.78], [2.72, 2.67, 33.66], [4.29, 2.35, 32.58], [3.22, 1.16, 30.4], [1.16, 11.32, 41.19], [6.89, 11.61, 40.13], [0.12, 10.12, 39.0], [1.16, 11.32, 36.89], [0.12, 10.13, 34.8], [6.89, 11.61, 33.7], [1.16, 11.32, 32.59], [0.13, 10.16, 30.44], [3.76, 12.21, 41.19], [2.2, 12.51, 40.13], [2.72, 11.01, 39.0], [3.77, 12.21, 36.89], [2.73, 11.02, 34.79], [2.2, 12.51, 33.69], [3.76, 12.21, 32.58], [2.72, 11.02, 30.43], [6.36, 0.57, 41.19], [4.8, 0.87, 40.13], [5.33, 11.91, 39.0], [6.37, 0.57, 36.89], [5.33, 11.91, 34.79], [4.8, 0.86, 33.69], [6.37, 0.56, 32.61], [5.33, 11.88, 30.41], [0.64, 8.63, 41.19], [6.37, 8.93, 40.13], [6.89, 7.43, 39.0], [0.64, 8.63, 36.89], [6.9, 7.44, 34.79], [6.37, 8.94, 33.7], [0.64, 8.65, 32.61], [6.88, 7.54, 30.5], [3.24, 9.53, 41.19], [1.68, 9.82, 40.13], [2.2, 8.33, 39.0], [3.24, 9.52, 36.89], [2.2, 8.33, 34.79], [1.69, 9.83, 33.69], [3.24, 9.53, 32.59], [2.18, 8.36, 30.44], [5.84, 10.42, 41.19], [4.28, 10.72, 40.13], [4.81, 9.22, 39.0], [5.85, 10.42, 36.89], [4.81, 9.23, 34.79], [4.28, 10.72, 33.68], [5.85, 10.43, 32.61], [4.8, 9.26, 30.41], [0.11, 5.94, 41.19], [5.84, 6.24, 40.13], [6.37, 4.75, 39.0], [0.12, 5.94, 36.89], [6.38, 4.75, 34.77], [5.85, 6.25, 33.69], [0.1, 5.96, 32.54], [6.38, 4.76, 30.42], [2.72, 6.84, 41.19], [1.16, 7.14, 40.13], [1.68, 5.64, 39.0], [2.72, 6.84, 36.89], [1.67, 5.64, 34.76], [1.15, 7.14, 33.66], [2.73, 6.85, 32.58], [1.61, 5.71, 30.5], [5.32, 7.74, 41.19], [3.76, 8.03, 40.13], [4.29, 6.54, 39.0], [5.33, 7.73, 36.89], [4.28, 6.54, 34.8], [3.76, 8.03, 33.69], [5.32, 7.75, 32.6], [4.26, 6.62, 30.48], [2.2, 4.15, 41.19], [0.64, 4.45, 40.13], [1.16, 2.95, 39.0], [2.2, 4.15, 36.89], [1.16, 2.97, 34.75], [0.63, 4.45, 33.62], [2.19, 4.16, 32.51], [1.15, 2.96, 30.42], [4.8, 5.05, 41.19], [3.24, 5.34, 40.13], [3.77, 3.85, 39.0], [4.81, 5.05, 36.89], [3.76, 3.85, 34.78], [3.23, 5.35, 33.67], [4.8, 5.06, 32.64], [3.75, 3.8, 30.55]], "relaxed_positions_A": [[2.73, 7.79, 6.81], [2.73, 8.05, 8.36], [2.73, 9.72, 8.65], [0.91, 7.6, 8.78], [2.73, 0.28, 9.42], [0.91, 11.0, 9.75], [2.73, 7.03, 10.24], [2.74, 2.77, 10.45], [0.91, 7.4, 10.7], [2.73, 1.18, 10.82], [0.92, 8.89, 11.29], [0.91, 0.88, 11.34], [2.73, 11.16, 11.58], [2.73, 4.69, 12.06], [0.91, 6.29, 12.02], [2.73, 1.16, 12.89], [0.91, 3.21, 12.99], [2.73, 10.92, 13.22], [0.91, 1.59, 13.25], [2.74, 9.3, 13.54], [0.91, 11.39, 13.54], [2.73, 5.99, 14.21], [0.91, 7.79, 14.49], [0.91, 1.33, 14.9], [2.73, 11.71, 15.1], [2.73, 3.58, 15.32], [0.91, 11.42, 15.58], [2.73, 5.15, 15.69], [0.91, 9.85, 15.95], [0.91, 5.44, 16.17], [2.73, 7.6, 16.36], [2.73, 1.52, 16.78], [0.91, 12.26, 17.05], [2.73, 5.15, 17.74], [0.91, 3.06, 17.78], [2.73, 7.85, 18.02], [0.91, 4.69, 18.08], [2.73, 9.47, 18.31], [0.91, 7.38, 18.36], [2.73, 0.28, 19.05], [0.91, 11.02, 19.32], [0.91, 4.94, 19.73], [2.73, 7.09, 19.93], [2.73, 2.69, 20.15], [0.91, 7.38, 20.41], [2.73, 1.11, 20.52], [0.91, 8.96, 20.78], [0.91, 0.83, 21.0], [2.73, 11.21, 21.2], [2.73, 4.75, 21.61], [0.91, 6.55, 21.88], [2.73, 1.13, 22.56], [0.92, 3.23, 22.57], [2.73, 10.95, 22.84], [0.91, 1.62, 22.87], [2.73, 9.33, 23.11], [0.91, 11.38, 23.23], [2.74, 6.23, 24.08], [0.92, 7.84, 23.98], [0.92, 1.36, 24.52], [2.74, 11.64, 24.8], [2.75, 3.66, 24.89], [0.91, 11.32, 25.3], [2.74, 5.17, 25.46], [0.91, 9.74, 25.68], [0.92, 5.62, 25.84], [2.74, 1.45, 26.24], [0.91, 12.25, 26.7], [2.71, 5.06, 27.5], [0.89, 2.94, 27.19], [0.89, 4.56, 27.44], [0.66, 4.52, 29.4], [6.38, 7.79, 6.81], [6.38, 8.05, 8.36], [6.38, 9.72, 8.65], [4.55, 7.6, 8.78], [6.38, 0.28, 9.42], [4.56, 11.0, 9.75], [6.38, 7.03, 10.24], [6.38, 2.77, 10.45], [4.56, 7.4, 10.7], [6.38, 1.18, 10.82], [4.56, 8.89, 11.29], [4.56, 0.88, 11.34], [6.38, 11.16, 11.58], [6.38, 4.69, 12.06], [4.56, 6.29, 12.02], [6.38, 1.16, 12.89], [4.56, 3.21, 12.99], [6.38, 10.92, 13.22], [4.56, 1.59, 13.25], [6.38, 9.3, 13.54], [4.56, 11.39, 13.54], [6.38, 5.99, 14.21], [4.56, 7.79, 14.49], [4.56, 1.33, 14.9], [6.38, 11.71, 15.1], [6.38, 3.58, 15.32], [4.56, 11.42, 15.58], [6.38, 5.15, 15.69], [4.56, 9.85, 15.95], [4.56, 5.44, 16.17], [6.38, 7.6, 16.36], [6.38, 1.52, 16.78], [4.56, 12.26, 17.05], [6.38, 5.15, 17.74], [4.56, 3.06, 17.78], [6.38, 7.85, 18.02], [4.56, 4.69, 18.08], [6.38, 9.47, 18.31], [4.56, 7.38, 18.36], [6.38, 0.28, 19.05], [4.56, 11.02, 19.32], [4.56, 4.94, 19.73], [6.38, 7.09, 19.93], [6.38, 2.69, 20.15], [4.56, 7.38, 20.41], [6.38, 1.11, 20.52], [4.56, 8.96, 20.78], [4.56, 0.83, 21.0], [6.38, 11.21, 21.2], [6.38, 4.75, 21.61], [4.56, 6.55, 21.88], [6.38, 1.13, 22.56], [4.55, 3.23, 22.57], [6.38, 10.95, 22.84], [4.56, 1.62, 22.87], [6.38, 9.33, 23.11], [4.56, 11.38, 23.23], [6.38, 6.25, 24.07], [4.55, 7.85, 23.98], [4.55, 1.36, 24.52], [6.38, 11.65, 24.8], [6.36, 3.67, 24.85], [4.56, 11.32, 25.3], [6.38, 5.18, 25.42], [4.56, 9.74, 25.68], [4.55, 5.65, 25.85], [6.37, 1.45, 26.22], [4.56, 12.24, 26.7], [6.38, 5.13, 27.38], [4.58, 2.99, 27.29], [4.56, 4.62, 27.46], [4.73, 4.99, 29.4], [6.89, 3.25, 41.21], [5.33, 3.55, 40.14], [5.85, 2.05, 39.01], [6.9, 3.25, 36.91], [5.86, 2.06, 34.82], [5.33, 3.55, 33.71], [6.89, 3.24, 32.56], [5.87, 1.98, 30.55], [1.68, 1.46, 41.21], [0.12, 1.76, 40.14], [0.65, 0.26, 39.01], [1.69, 1.46, 36.91], [0.65, 0.27, 34.82], [0.12, 1.76, 33.7], [1.69, 1.45, 32.6], [0.63, 0.29, 30.53], [4.29, 2.36, 41.21], [2.73, 2.65, 40.14], [3.25, 1.16, 39.01], [4.29, 2.35, 36.91], [3.25, 1.17, 34.82], [2.72, 2.66, 33.69], [4.3, 2.33, 32.62], [3.23, 1.22, 30.48], [1.16, 11.31, 41.21], [6.89, 11.61, 40.14], [0.13, 10.11, 39.01], [1.17, 11.31, 36.91], [0.12, 10.12, 34.83], [6.89, 11.6, 33.73], [1.16, 11.31, 32.61], [0.12, 10.15, 30.52], [3.77, 12.21, 41.21], [2.21, 12.5, 40.14], [2.73, 11.01, 39.01], [3.77, 12.2, 36.91], [2.73, 11.02, 34.82], [2.2, 12.51, 33.72], [3.76, 12.21, 32.6], [2.71, 11.03, 30.51], [6.37, 0.57, 41.21], [4.81, 0.86, 40.14], [5.33, 11.9, 39.01], [6.38, 0.56, 36.91], [5.33, 11.9, 34.82], [4.81, 0.85, 33.73], [6.36, 0.55, 32.63], [5.31, 11.89, 30.52], [0.64, 8.62, 41.21], [6.37, 8.92, 40.14], [6.9, 7.43, 39.01], [0.65, 8.62, 36.91], [6.89, 7.43, 34.82], [6.37, 8.93, 33.73], [0.64, 8.64, 32.62], [6.89, 7.52, 30.54], [3.25, 9.52, 41.21], [1.68, 9.82, 40.14], [2.21, 8.32, 39.01], [3.25, 9.52, 36.91], [2.2, 8.33, 34.82], [1.69, 9.83, 33.72], [3.24, 9.52, 32.6], [2.19, 8.31, 30.47], [5.85, 10.42, 41.21], [4.29, 10.71, 40.14], [4.81, 9.22, 39.01], [5.85, 10.41, 36.91], [4.81, 9.23, 34.82], [4.28, 10.72, 33.71], [5.85, 10.41, 32.61], [4.79, 9.2, 30.48], [0.12, 5.94, 41.21], [5.85, 6.23, 40.14], [6.38, 4.74, 39.01], [0.13, 5.94, 36.91], [6.38, 4.74, 34.8], [5.85, 6.24, 33.72], [0.11, 5.96, 32.58], [6.37, 4.75, 30.49], [2.72, 6.83, 41.21], [1.16, 7.13, 40.14], [1.69, 5.64, 39.01], [2.73, 6.83, 36.91], [1.68, 5.64, 34.79], [1.16, 7.14, 33.71], [2.72, 6.85, 32.61], [1.59, 5.69, 30.54], [5.33, 7.73, 41.21], [3.77, 8.03, 40.14], [4.29, 6.53, 39.01], [5.33, 7.73, 36.91], [4.28, 6.54, 34.82], [3.76, 8.03, 33.72], [5.32, 7.75, 32.62], [4.29, 6.51, 30.57], [2.2, 4.15, 41.21], [0.64, 4.44, 40.14], [1.17, 2.95, 39.01], [2.21, 4.15, 36.91], [1.16, 2.96, 34.79], [0.64, 4.45, 33.67], [2.2, 4.15, 32.56], [1.17, 2.97, 30.44], [4.81, 5.04, 41.21], [3.25, 5.34, 40.14], [3.77, 3.84, 39.01], [4.81, 5.04, 36.91], [3.76, 3.85, 34.81], [3.24, 5.34, 33.7], [4.81, 5.05, 32.64], [3.8, 3.82, 30.6]], "largest_force_eV_per_A": 0.041}, "notes_on_the_results": {"warnings": ["SrV₂O₆'s bare levels, and so the dipole, are those of its partly filled plane, and may be far from a real surface's. So may the line-up, where the crystals hardly bond.", "The Fermi level has reached r²SCAN's own conduction band, whose carriers hold it back, so the barriers are less sure. The edges are read just behind the relaxed atoms."]}, "run_times": ["structure search with the learned potential PET-MAD and D3 (256 atoms): 820 s on 16 vCPUs (AMD EPYC).", "r²SCAN+rVV10 potentials and edges of a bulk crystal in our DFT code (36 atoms): 26 s on 16 vCPUs (Intel Xeon).", "HSE06 band edges of a bulk crystal in our DFT code (36 atoms): 17 s on 60 vCPUs (AMD EPYC).", "r²SCAN+rVV10 relaxation of a slab in our DFT code, 5 runs (112 to 256 atoms): 57 to 2,644 s each on 16 vCPUs (Intel Xeon).", "r²SCAN+rVV10 single point of a slab in our DFT code, 3 runs (144 to 256 atoms): 221 to 912 s each on 60 vCPUs (AMD EPYC, Intel Xeon).", "r²SCAN+rVV10 single point of a slab in our DFT code, 2 runs (112 atoms): 63 to 109 s each on 16 vCPUs (Intel Xeon)."]}